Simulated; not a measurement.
{"material": "P6₃/mmc Zr(0001) on Aem2 Bi₂TeO₅(100)", "family": "metals on semiconductors and insulators", "design": {"substrate": "Bi2TeO5", "film": "Zr", "fit": 1}, "method": "One abrupt interface between two stoichiometric slabs in vacuum, at 0 K, with the film strained to the substrate. Indices are on the axes of each space group's standard setting. Each crystal was relaxed beforehand in r²SCAN+rVV10 in VASP. The learned potential PET-MAD ranked its faces and endings, and with D3 chose the arrangement, and but for magnetic metals and some other magnets set the film's thinning and inner displacements and each slab's far face, which DFT holds as they are. r²SCAN+rVV10 in our DFT code (PAW, 480 eV, dipole correction) relaxed up to 6 Å on each side of the interface, and the same atoms of each slab alone, for up to three pairs of endings. The values are those of the pair with the highest work of separation less the cost of its two cuts, which is the potential's less what the bare slabs gain in DFT. Band edges are those of the unstrained bulk crystals in HSE06, plus any spin–orbit shift from r²SCAN in VASP, lined up by the atoms' potentials in each slab's middle, and followed to the interface along any field there.", "check_against_measurements": {"summary": "The barriers were compared with published measurements on 249 pairs, whatever face was measured and with a pair's two barriers related by its measured gap, and were 0.45 eV off for electrons and 0.53 for holes (root mean square), with the largest misses on wide gaps. Their differences between two substrates under one metal beat predicting none, though for electrons only narrowly without the gaps of over 5 eV, but those between two metals on one substrate didn't: they were 0.44 eV off against 0.38, though 70% of those measured at 0.2 eV or more had the right sign. The works were compared with those of 62 pairs, mostly from liquid drops on ceramics or glass and then raised by 28% (the median by which the solid metals' calculated surface energies exceed their liquids' measured surface tensions), and were 0.76 J/m² too high on average, most of all on nitrides, SiC and diamond, and their differences were worse than predicting none (1.04 against 0.54 J/m²). The dipole is unchecked. Where two metals' barriers were calculated to differ by 0.65 eV or more, the measured difference was typically a third of that, so a ranking of metals is the calculation's, and may not hold in real contacts. The 25 electron barriers that were calculated at 0.6 eV or less, with 1.5 eV or more for holes, were 0.5 eV too low on average. About a fifth of the library was added after this comparison: most of its magnets, ordered alloys and semimetals, every crystal of over 24 atoms, and those with Pr, Nd or a noble gas. Eleven electron barriers with those metals, seven of them Cr's, were then 0.77 eV off, or 0.43 without Cr on BN, which was 2.2 eV too low. Three more were stopped unfinished.", "properties": {"electron barrier": {"bar": "missed, with an error in a change of substrate of 0.63 eV, against a bar of 0.40 and 1.31 for predicting no change", "least_change_taken_as_resolved": "0.65 eV"}, "hole barrier": {"bar": "missed, with an error in a change of substrate of 0.80 eV, against a bar of 0.40 and 1.71 for predicting no change", "least_change_taken_as_resolved": "0.8 eV"}}, "failed": {"a barrier's change between two metals on one substrate": "an error of 0.44 eV, against a bar of 0.40 and 0.38 for predicting no change", "work of separation": "an error in a change of 1.04 J/m², against a bar of 0.45 and 0.54 for predicting no change"}}, "known_limit": "Against measurements of liquid metals on crystals with a gap, this method's works of separation did worse than predicting no change. They are those of ideal, clean faces, and can be many times the measured ones, above all on diamond, SiC and nitrides. Our DFT code often warns that a k-mesh, which is shifted off Γ, lacks the crystal's symmetry. For 107 bulk crystals with that warning, the HSE06 gaps were within 0.1 eV of VASP's. Its effect on the slabs is untested.", "warnings": ["Only those faces of Bi₂TeO₅ that have small cells were tried, so it may have one of lower energy.", "Nothing tests how far the two crystals would react in time, or whether this interface could be grown. Other faces, endings or oxygen contents can give very different values."], "caution": "Some of these results are doubtful; see the notes after them.", "substrate": {"formula": "Bi2TeO5", "space_group": "Aem2", "lattice_lengths_A": [11.521, 16.439, 5.494], "face": "(100)", "cells_in_the_ending": 1, "outer_planes_before_relaxing": "O₂, BiTe₂ at 0.7 Å, O₂ at 1.6 Å, O₂ at 2.3 Å", "on_the_relaxed_bare_face": "each element's outermost atom lies at a depth of 0.0 Å for O, 0.6 Å for Bi and 0.7 Å for Te", "hse06_gap_eV": 3.09, "r2scan_rvv10_gap_without_spin_orbit_coupling_eV": 2.47, "spin_orbit_coupling_included": true, "bare_ionisation_energy_eV": 6.16, "bare_electron_affinity_eV": 3.07}, "film": {"formula": "Zr", "space_group": "P6_3/mmc", "lattice_lengths_A": [3.236, 3.236, 5.14], "face": "(0001)", "cells_in_the_ending": 1, "outer_planes_before_relaxing": "Zr, Zr at 2.6 Å", "note": "The lattice lengths are the unstrained crystal's, and the bare levels the strained film's.", "bare_work_function_eV": 4.39}, "fit": "5 cells of Zr(0001) on 1 of Bi₂TeO₅(100), with [1-100] along [001], in 45.2 Å² and 89 atoms; the film is strained by +1.6% and −2.0% in the plane and +0.1% along its normal", "values": {"electron_barrier_eV": 0.98, "hole_barrier_eV": 2.1, "work_of_separation_J_per_m2": 5.19, "shortest_distance_across_A": 1.86, "interface_dipole_eV": 0.33}, "standard_errors": {}, "definitions": {"electron_barrier_eV": "The substrate's conduction edge less the Fermi level.", "hole_barrier_eV": "The Fermi level less the substrate's valence edge.", "work_of_separation_J_per_m2": "The energy to part the interface into two relaxed slabs, with the film still strained.", "shortest_distance_across_A": "The shortest distance between an atom of the substrate and one of the film.", "interface_dipole_eV": "How far joining raises the film's levels against the substrate's, from where a common vacuum level puts them."}, "search": ["the learned potential PET-MAD, with D3's dispersion, relaxed 32 placings, and has a work of separation of 4.72 J/m² for this one", "Bi₂TeO₅ ends, before relaxing and in one cell of its face, in O₂, BiTe₂ at 0.7 Å, O₂ at 1.6 Å, O₂ at 2.3 Å", "Zr ends, before relaxing and in one cell of its face, in Zr, Zr at 2.6 Å"], "other_endings": [], "bonding": "shortest distance across 1.86 Å (Zr–O, the film's atom first); contacts within 1.17 times their covalent radii and 0.7 Å of both atoms' shortest: Zr–O 22.1 per nm² at 1.86–2.08 Å", "structure": {"cell_A": [[5.494, 0.0, 0.0], [2.747, 8.22, 0.0], [0.0, 0.0, 48.0]], "symbols": "O O Bi Te Te O O O O O Bi Bi Bi O O O O O O Bi Bi Bi O O O O O Te Te Bi O O O O Bi Te Te O O O O O Bi Bi Bi O O O O O O Bi Bi Bi O O O O O Te Te Bi O O Zr Zr Zr Zr Zr Zr Zr Zr Zr Zr Zr Zr Zr Zr Zr Zr Zr Zr Zr Zr Zr Zr Zr Zr Zr", "substrate_atoms": 64, "positions_from_the_learned_potential_A": [[7.11, 5.81, 6.91], [1.6, 2.39, 6.9], [5.74, 4.11, 7.49], [2.98, 6.9, 7.6], [2.97, 1.32, 7.6], [4.08, 5.64, 8.44], [4.06, 2.6, 8.44], [7.61, 7.55, 9.13], [2.12, 0.67, 9.13], [6.39, 4.1, 9.42], [2.83, 4.11, 10.46], [5.72, 6.83, 10.59], [5.72, 1.39, 10.59], [7.27, 5.58, 11.64], [1.77, 2.64, 11.64], [4.1, 0.0, 11.85], [1.35, 0.0, 11.85], [4.52, 2.64, 12.06], [4.52, 5.58, 12.06], [2.98, 1.4, 13.11], [2.98, 6.82, 13.11], [5.57, 4.11, 13.24], [3.63, 4.11, 14.26], [4.87, 0.73, 14.58], [4.87, 7.49, 14.58], [1.32, 2.61, 15.26], [6.82, 5.61, 15.26], [5.77, 1.31, 16.11], [5.77, 6.91, 16.11], [2.9, 4.11, 16.19], [4.43, 2.39, 16.85], [4.43, 5.83, 16.85], [7.17, 5.83, 18.37], [1.68, 2.39, 18.37], [5.65, 4.11, 19.03], [3.03, 6.91, 19.12], [3.03, 1.31, 19.12], [4.07, 5.61, 19.96], [4.07, 2.61, 19.96], [7.62, 7.49, 20.64], [2.13, 0.73, 20.64], [6.38, 4.11, 20.96], [2.83, 4.11, 21.98], [5.73, 6.82, 22.11], [5.73, 1.4, 22.11], [7.27, 5.58, 23.16], [1.77, 2.64, 23.16], [4.1, 0.0, 23.37], [1.35, 0.0, 23.37], [4.46, 2.6, 23.71], [4.5, 5.49, 23.5], [2.89, 1.35, 24.51], [2.9, 6.66, 24.64], [5.32, 4.2, 25.0], [3.4, 4.66, 25.83], [4.44, 0.48, 26.67], [6.19, 6.33, 25.72], [5.77, 4.15, 27.85], [2.14, 6.33, 28.31], [1.44, 1.04, 29.0], [6.21, 7.28, 27.35], [2.46, 3.72, 27.73], [4.24, 2.5, 29.99], [4.66, 6.13, 29.85], [5.35, 1.08, 41.1], [3.46, 7.65, 38.67], [5.35, 1.08, 36.06], [3.35, 7.59, 33.48], [5.15, 1.11, 31.15], [2.61, 2.72, 41.1], [3.46, 1.07, 38.67], [2.61, 2.72, 36.06], [3.35, 1.12, 33.59], [2.52, 2.91, 31.04], [2.61, 6.01, 41.1], [3.46, 4.36, 38.67], [2.61, 6.01, 36.06], [3.55, 4.48, 33.46], [2.68, 6.07, 30.25], [5.35, 4.37, 41.1], [6.21, 2.72, 38.67], [5.35, 4.36, 36.06], [6.13, 2.73, 33.53], [5.32, 4.19, 29.74], [5.35, 7.65, 41.1], [6.21, 6.01, 38.67], [5.35, 7.65, 36.06], [6.35, 5.84, 33.37], [5.33, 7.58, 31.15]], "relaxed_positions_A": [[7.11, 5.81, 6.91], [1.6, 2.39, 6.9], [5.74, 4.11, 7.49], [2.98, 6.9, 7.6], [2.97, 1.32, 7.6], [4.08, 5.64, 8.44], [4.06, 2.6, 8.44], [7.61, 7.55, 9.13], [2.12, 0.67, 9.13], [6.39, 4.1, 9.42], [2.83, 4.11, 10.46], [5.72, 6.83, 10.59], [5.72, 1.39, 10.59], [7.27, 5.58, 11.64], [1.77, 2.64, 11.64], [4.1, 0.0, 11.85], [1.35, 0.0, 11.85], [4.52, 2.64, 12.06], [4.52, 5.58, 12.06], [2.98, 1.4, 13.11], [2.98, 6.82, 13.11], [5.57, 4.11, 13.24], [3.63, 4.11, 14.26], [4.87, 0.73, 14.58], [4.87, 7.49, 14.58], [1.32, 2.61, 15.26], [6.82, 5.61, 15.26], [5.77, 1.31, 16.11], [5.77, 6.91, 16.11], [2.9, 4.11, 16.19], [4.43, 2.39, 16.85], [4.43, 5.83, 16.85], [7.17, 5.83, 18.37], [1.68, 2.39, 18.37], [5.65, 4.11, 19.03], [3.03, 6.91, 19.12], [3.03, 1.31, 19.12], [4.07, 5.61, 19.96], [4.07, 2.61, 19.96], [7.62, 7.49, 20.64], [2.13, 0.73, 20.64], [6.38, 4.11, 20.96], [2.83, 4.11, 21.98], [5.73, 6.82, 22.11], [5.73, 1.4, 22.11], [7.27, 5.58, 23.16], [1.77, 2.64, 23.16], [4.1, 0.0, 23.37], [1.35, 0.0, 23.37], [4.47, 2.58, 23.66], [4.58, 5.55, 23.57], [2.89, 1.31, 24.57], [2.96, 6.67, 24.7], [5.39, 4.1, 24.87], [3.49, 4.52, 25.71], [4.16, 0.34, 26.43], [6.79, 5.77, 26.38], [5.4, 4.12, 27.98], [1.2, 7.47, 30.38], [1.26, 1.23, 29.11], [5.72, 7.25, 27.14], [2.2, 4.06, 27.49], [3.96, 2.67, 30.28], [4.17, 6.03, 30.25], [4.89, 1.07, 41.44], [3.0, 7.64, 39.01], [4.89, 1.06, 36.41], [2.88, 7.61, 33.82], [4.74, 0.99, 31.18], [2.15, 2.71, 41.44], [3.0, 1.06, 39.01], [2.14, 2.71, 36.41], [2.95, 1.13, 33.84], [2.24, 2.83, 31.36], [2.15, 6.0, 41.44], [3.0, 4.35, 39.01], [2.14, 6.0, 36.41], [2.97, 4.43, 33.91], [2.32, 5.98, 31.12], [4.89, 4.35, 41.44], [5.75, 2.71, 39.01], [4.89, 4.35, 36.41], [5.66, 2.7, 33.83], [5.06, 4.26, 29.8], [4.89, 7.64, 41.44], [5.75, 5.99, 39.01], [4.89, 7.64, 36.41], [5.74, 5.93, 33.87], [4.87, 7.63, 31.37]], "largest_force_eV_per_A": 0.052}, "notes_on_the_results": {"warnings": ["The joined cell has rearranged, moving an atom of O in Bi₂TeO₅ by 4.0 Å and an atom of Zr in Zr by 1.5 Å, and another search could end elsewhere.", "The crystals have begun to react or mix, and the values include that. These atoms have lost at least half of their shortest bonds to their own crystal, and are bonded to the other: 4 O of Bi₂TeO₅ (from Te to Zr) and 1 Te of Bi₂TeO₅ (from O to Zr)."]}, "run_times": ["structure search with the learned potential PET-MAD and D3 (89 atoms): 285 s on 16 vCPUs (AMD EPYC).", "r²SCAN+rVV10 potentials and edges of a bulk crystal in our DFT code (32 atoms): 11 s on 16 vCPUs (AMD EPYC).", "HSE06 band edges of a bulk crystal in our DFT code (32 atoms): 25 s on 60 vCPUs (AMD EPYC).", "r²SCAN+rVV10 relaxation of a slab in our DFT code, 5 runs (25 to 89 atoms): 36 to 958 s each on 16 vCPUs (AMD EPYC, Intel Xeon).", "r²SCAN+rVV10 single point of a slab in our DFT code, 3 runs (25 to 89 atoms): 10 to 283 s each on 16 vCPUs (AMD EPYC, Intel Xeon)."]}